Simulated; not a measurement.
{"series": "Pairs of an interstitial N with a defect on a site of C in 4H-SiC, at the charge -1", "what_changes": "the partner", "about": "These values are gathered from the members' own records, and the series may have further members that aren't given here. A pair of members is compared in the methods that have both. The methods disagree on it if two put it in opposite orders, each by more than any stated margin, and it's otherwise too close to tell if one is within that margin. Signs are counted likewise. A percentage is null where the mean size is within the margin. Agreement between methods doesn't show that they're right.", "quantities": [{"quantity": "the relaxation volume with the Fermi level tied to the valence band's edge, in Å³", "methods_and_checks": ["Plane-wave PAW DFT, from supercells' stresses, with each method on its own lattice. Against measurements, and as a share of their mean size, HSE06 missed the volumes of 12 dopants in Si, Ge, GaAs and diamond by 20% on average, the pressure shifts of 16 levels in Si, Ge, GaAs and InP by 19%, and the traceless dipoles of 6 defects in Si and diamond by 26%, with every clear sign right. Most of those levels' shifts are largely the band's own. No other host was checked, and so no oxide or nitride."], "members": [{"member": "Cl on a site of C", "HSE06": 17.2, "DD-r²SCAN": 17.6, "r²SCAN": 17.8}, {"member": "Si on a site of C", "note": "At the charge -1 the two parts aren't bonded to each other, but lie on opposite sides of one Si.", "HSE06": 25.5, "DD-r²SCAN": 25.7, "r²SCAN": 26.0}], "agreement": {"margin": 0.7, "all methods": {"on_each_member's_sign": {"agree": 2, "disagree": 0}, "on_each_pair's_order": {"agree": 1, "disagree": 0}}, "DD-r²SCAN against HSE06": {"on_each_member's_sign": {"agree": 2, "disagree": 0}, "on_each_pair's_order": {"agree": 1, "disagree": 0}, "mean_difference": 0.3, "mean_absolute_difference_as_percent_of_the_mean_size": 1.4, "mean_absolute_difference_in_changes_between_members_as_percent_of_their_mean_size": 2.4}, "r²SCAN against HSE06": {"on_each_member's_sign": {"agree": 2, "disagree": 0}, "on_each_pair's_order": {"agree": 1, "disagree": 0}, "mean_difference": 0.55, "mean_absolute_difference_as_percent_of_the_mean_size": 2.6, "mean_absolute_difference_in_changes_between_members_as_percent_of_their_mean_size": 1.2}}}]}